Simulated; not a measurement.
{"property": "nucleation of a metal on a surface: a small cluster", "metal": "Rh", "atoms": 3, "substrate": "W(110), with half a layer of O in threefold hollows (2×1)", "series": ["Rh clusters on W(110), with half a layer of O in threefold hollows (2×1), by the number of atoms", "Clusters of 3 atoms on W(110), with half a layer of O in threefold hollows (2×1), by the metal", "Clusters of 3 Rh atoms, by the substrate"], "slab": "The slab was cut from the bulk crystal, with 4 atomic layers. The lowest 2 are held at the bulk's places. Its cell has 72 atoms.", "method": "Plane-wave PAW DFT, with a dipole correction, a 3×3 k-mesh and 0.15 eV of Gaussian smearing, from which the energies are extrapolated to none. r²SCAN+rVV10 (cutoff 570 eV) chose the structures. RPBE (510 eV) and PBEsol (510 eV) relaxed those again wherever they give a value, with no wider search. All are on r²SCAN+rVV10's lattice. In the DFT code each final energy had a search for lower electronic states with collinear spins, which doesn't try every magnetic order. There is no spin–orbit, zero-point or thermal term, and no vibrations were calculated. The free atom is in each method's lowest state, which needn't be the real atom's.", "search": "The learned potentials PET-MAD-S v1.6.0 and PET-OMat-S v1.0.0 (with D3) and a third one relaxed 594 random, grown and altered starts, some of them as deep as the lone adatom, and any that split or came within 4.3 Å of its periodic image was dropped. r²SCAN+rVV10 at 450 eV on a 2×2 k-mesh shifted off Γ began to relax 17 of their low structures, and went on with 1, of which 1 had the full settings. A potential also chose some of the relaxations' steps, but every structure here ends on DFT's own forces (at most 0.06 eV/Å, or 0.08 in the other relaxed methods). The lone adatom was relaxed from a structure that another search had found.", "definitions": "On the learned potentials most of this metal's clusters break bonds of this surface, so flat and heaped ones aren't compared. The energies are of the lowest structure that was met by relaxing clusters onto the surface, and include any reaction, so the binding against free atoms is only a lower bound. A positive binding is a gain.", "known_errors": "This method missed our own marks against measurements. In r²SCAN+rVV10, dimers' binding on metals had a median error of 47% (0.09 eV; always guessing the measured median gives 34%), too strong in 6 of 14, with the right sign in 10 of 11 changes over 0.1 eV. Lone atoms' binding, nearly all on metals, had a median error of 26% (0.53 eV; always guessing the measured median gives 15%), too strong in 21 of 26, with the right sign in 48 of 62 changes over 0.1 eV. Whether the flat cluster of six is the lower gave the observed wetting in 50 of 59 pairs, and wrongly said 'wets' in 9 and 'does not wet' in 0, while guessing that metals alone are wetted gets 50. No nitride, silica or passivated face was among these. A search of twice the effort from another seed, on 5 random pairs of this sort, ended over 0.1 eV lower for 3 of 10 structures and as much higher for 1 (by at most 0.6 eV, or 4% of that one's binding against free atoms).", "doubts": ["Some of these results are doubtful; see the notes after them."], "energies_eV": {"binding per atom, against lone adatoms": {"r²SCAN+rVV10": 0.25, "RPBE": 0.14, "PBEsol": 0.27}, "energy per atom over the bulk metal": {"r²SCAN+rVV10": 0.1, "RPBE": -0.03, "PBEsol": 0.14}, "binding per atom, against free atoms": {"r²SCAN+rVV10": 5.69, "RPBE": 5.02, "PBEsol": 6.54}}, "agreement_on_the_sign": {"binding per atom, against lone adatoms": "all 3 methods agree"}, "structures_in_r²SCAN+rVV10": {"surface_cell_ang": [[10.95, 0.0], [-3.65, 10.32]], "lowest": {"shape": "planar", "distances_between_neighbours_ang": [2.76, 2.79], "each_atom's_nearest_in_the_slab_ang": ["W 2.43, W 2.50", "W 2.45, W 2.50, W 2.79", "W 2.46, W 2.48, W 2.75, W 2.77"], "heights_over_the_clean_slab's_highest_atom_but_H_ang": [0.67, 0.66, 0.64], "slab_bonds_parted": {"O–W": 4}, "largest_move_of_a_slab_atom_but_H_ang": 3.13, "bader_charge_e": -1.55, "atoms'_Hirshfeld_moments_muB": [0.0, 0.0, 0.0], "moment_of_the_cell_muB": 0.0, "work_function_eV": 4.68, "binding_within_the_cluster_lifted_off_and_frozen_eV": 3.81, "binding_of_that_frozen_cluster_to_the_slab_eV": 13.26, "distance_to_its_periodic_image_ang": 8.2, "atoms_from_its_middle_ang": ["Rh -1.58 -0.97 0.01", "Rh 0.37 1.80 0.00", "Rh 1.21 -0.83 -0.02"], "nearest_slab_atoms_ang": ["W -2.52 -2.25 -1.82", "W 1.27 3.14 -1.84", "W 0.27 -2.33 -1.73", "W 2.20 0.60 -1.77", "W -0.53 0.35 -1.83", "W 2.94 -2.05 -1.76", "W -1.39 2.90 -1.86", "W -3.21 0.33 -1.87", "O -2.78 -3.89 -0.60", "O 2.72 3.93 -0.61", "O 4.47 -1.28 -0.61", "O 3.67 1.41 -0.61"]}}, "lone_adatom": {"binding_against_the_free_atom_eV": {"r²SCAN+rVV10": 5.44, "RPBE": 4.88, "PBEsol": 6.27}, "in_r²SCAN+rVV10": {"each_atom's_nearest_in_the_slab_ang": ["W 2.44, W 2.45"], "heights_over_the_clean_slab's_highest_atom_but_H_ang": [0.65], "slab_bonds_parted": {"O–W": 4}, "largest_move_of_a_slab_atom_but_H_ang": 2.82, "bader_charge_e": -0.57, "atoms'_Hirshfeld_moments_muB": [0.0], "moment_of_the_cell_muB": 0.0, "work_function_eV": 4.85}}, "free_atom's_unpaired_electrons": {"r²SCAN+rVV10": 3.0, "RPBE": 3.0, "PBEsol": 3.0}, "bulk_metal_cohesive_energy_eV": {"r²SCAN+rVV10": 5.79, "RPBE": 4.99, "PBEsol": 6.67}, "clean_slab_in_r²SCAN+rVV10": {"work_function_eV": 5.13}, "other_runs": "Those of the lone adatom, the clean slab and the other references are in this pair's record of two atoms, and each smaller cluster's in its own.", "notes_on_the_results": {"doubts": ["On the learned potentials, bonds of the slab parted under 72% of the clusters of four that were let down on it. Such structures are many, so a lower one may well have been missed, for the lone adatom too."]}, "run_times": ["relaxations with a learned potential, and not DFT, 2 runs (75 atoms): 10 to 13 s each on one shared H100.", "search for a cluster's structures on the learned potential PET-MAD-S v1.6.0 (75 atoms): 536 s on 8 vCPUs (Intel Xeon).", "search for a cluster's structures on the learned potential PET-OMat-S v1.0.0 (75 atoms): 435 s on 8 vCPUs (AMD EPYC).", "r²SCAN+rVV10 points of a first look at a cluster, in the DFT code, 4 runs (75 atoms): 219 to 360 s each on 8 vCPUs (AMD EPYC, Intel Xeon).", "r²SCAN+rVV10 points of a first look at a cluster (first steps chosen on PET-MAD-S v1.6.0, corrected to them), in the DFT code, 4 runs (75 atoms): 226 to 385 s each on 8 vCPUs (AMD EPYC, Intel Xeon).", "r²SCAN+rVV10 points of a first look at a cluster (first steps chosen on PET-OMat-S v1.0.0, corrected to them), in the DFT code (75 atoms): 475 s on 8 vCPUs (Intel Xeon).", "r²SCAN+rVV10 points that relax a cluster (first steps chosen on PET-MAD-S v1.6.0, corrected to them), in the DFT code (75 atoms): 79 s on 8 vCPUs (Intel Xeon).", "r²SCAN+rVV10 points that relax a cluster, with the search for lower states (first steps chosen on PET-MAD-S v1.6.0, corrected to them), in the DFT code (75 atoms): 1,097 s on 16 vCPUs (AMD EPYC).", "search for a cluster's structures at the lone adatom's depth, on the learned potential PET-MAD-S v1.6.0, 2 runs (75 atoms): 73 to 79 s each on 16 vCPUs (Intel Xeon).", "search for a cluster's structures at the lone adatom's depth, on the learned potential PET-OMat-S v1.0.0, 2 runs (75 atoms): 76 to 85 s each on 16 vCPUs (Intel Xeon).", "r²SCAN+rVV10 points of a first look at a cluster (first steps chosen on PET-MAD-S v1.6.0, corrected to them), in the DFT code, 4 runs (75 atoms): 22 to 33 s each on one H100.", "r²SCAN+rVV10 points of a first look at a cluster (first steps chosen on PET-OMat-S v1.0.0, corrected to them), in the DFT code, 4 runs (75 atoms): 23 to 36 s each on one H100.", "RPBE points that relax a cluster, with the search for lower states (first steps chosen on PET-MAD-S v1.6.0, corrected to them), in the DFT code (75 atoms): 412 s on 16 vCPUs (AMD EPYC).", "PBEsol points that relax a cluster, with the search for lower states (first steps chosen on PET-MAD-S v1.6.0, corrected to them), in the DFT code (75 atoms): 461 s on 16 vCPUs (AMD EPYC).", "r²SCAN+rVV10 single points of a cluster lifted off its slab, with the search for lower states, in the DFT code (3 atoms): 634 s on 8 vCPUs (AMD EPYC)."]}